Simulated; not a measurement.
{"reaction": "SiF4 + H2O2 → SiF3OOH + HF", "what": "Protolysis in the gas: the OOH of H2O2 takes the place of F on Si, and that leaves with its H.", "about": "One reaction of two uncharged molecules in the gas. The first is a precursor for atomic layer or chemical vapour deposition, a fragment of one or the product of its earlier exchanges, and the other a co-reactant, etchant, by-product or radical that it may meet. Such reactions run where doses overlap, and are only analogues of those on a surface. The reaction was listed by rule, so the same pair may react faster in another way, and its molecules may never have been made. Each is taken as a monomer, though some, such as BH3 and many of Al's, dimerise. Formulas show which atoms are joined, and no multiple bonds.", "method": {"program": "PySCF 2.15.1, in Gaussian basis sets with density fitting. Elements beyond Kr have scalar-relativistic core potentials, and lighter ones no relativity.", "search": "The learned potential OrbMol-v2 searched each molecule's shapes, conformers and spins. It sought the path from random guesses with the bonds half made, and by drawing the free molecules together, and followed each saddle down on both sides. Isomers of one complex are taken to interconvert freely.", "structures": "The lowest few forms of each molecule and the lowest path's saddles were relaxed in ωB97X-D3(BJ), in def2-TZVP with def2-SVP on C and H. So were that path's intermediates, and the reactants' complex and the deepest one where the potential binds them by over 34 kJ/mol, in one whole spin. That functional also gave the harmonic vibrations (by finite differences), the dipoles, the Mayer bond orders and the Hirshfeld charges, whose free atoms are spherical, spin-restricted Hartree–Fock ones.", "energies": "Single points on those structures in def2-TZVPD, with no counterpoise correction. ωB97M-V is the main method, and each molecule has the spin that is lowest in it. Open shells are unrestricted, and so is a singlet saddle, pair's complex or molecule with a partly filled d shell, where ωB97X-D3(BJ) finds that lower. Those states were tested for stability only in that functional, from which the others start. The d⁰ molecules of Cr, Ru and Os were tested too, unless a doubt says otherwise, but are taken as open shells only where all four functionals prefer that by 8 kJ/mol or more, since exact exchange favours it. Other singlet molecules are restricted and untested. r²SCAN has no exact exchange, and usually puts barriers too low. Spin–orbit coupling is left out, but for the levels of free O, OH and halogen atoms, which are from separate first-order PBE0 runs in our DFT code.", "CCSD(T)": "On restricted Hartree–Fock orbitals with a frozen core, in def2-TZVPP, plus MP2's change on going to def2-QZVPP. It isn't extrapolated to a complete basis. Transition metals' outer s and p shells, and the d shells of Ga to Br and In to I, are correlated in these valence bases with no counterpoise correction, which overbinds their saddles and complexes (by up to 26 kJ/mol, or 39%, in a few tests in MP2).", "thermal_terms": "Ideal gases at 1 bar, of rigid rotors with unscaled harmonic vibrations, each in one conformer. The entropy of modes under about 100 cm⁻¹ is damped by Grimme's formula. All the methods share these terms.", "rates": "Transition-state theory from the free reactants over each saddle, with Eckart's tunnelling. That is in series with their meeting, as hard spheres 5 Å across, and with the products' parting, by detailed balance with such a meeting (or for a single product, with its falling apart at kT/h). They're forward rates, in the limit of high pressure, with any complex in a steady state. An error of 10 kJ/mol changes one eightfold at 300 °C. The shared entropies' error can be tenfold too, and isn't in the spread."}, "known_errors": ["Against measurements on small molecules, ωB97M-V missed three of our five marks. Its reaction enthalpies are off by 7 kJ/mol on average (8%) in 27 cases with no transition metal, which passed, and by 20 (24%) in 14 with one, which missed. Its 16 rates of abstraction are off threefold on average, which passed. Its 12 other rates are off twentyfold, and their changes between like cases by 106%, which missed. The worst are its only two of transition metals: Ti(NMe2)4 with NH3 is ten million times too slow, for no known reason, and Fe(CO)4 with H2, which changes spin, 20,000 times too fast. Its 20 activation energies are off by 7 kJ/mol (42%), which missed. In that order CCSD(T), which lacks that Ti case, is off by 6%, 16%, elevenfold, eightfold and 21%. Four more cases have no calculated rate. Nearly all the rates are of silanes and germanes, and none is of Mo, W, Ru, Rh or Ir, nor of an exchange between centres, a silylation, an addition to an oxo or a transfer of O.", "In 47 random cases with a rate, most of them small, a separate search from other random starts gave one over ten times higher in 1 (2%), by 300,000 times, and over ten times lower in 2.", "DFT refines only the potential's lowest saddle for a stage, unless that fails. "], "molecules": {"SiF4": {"spin": "singlet", "reacting_bonds": ["Si–F 1.57 Å, order 1.20"], "charges_e": ["Si +0.69"], "dipole_D": 0.0, "symmetry_number": 12}, "H2O2": {"spin": "singlet", "reacting_bonds": ["H–O 0.97 Å, order 0.98"], "dipole_D": 1.85, "symmetry_number": 2}, "SiF3OOH": {"spin": "singlet", "reacting_bonds": ["Si–O 1.64 Å, order 1.14; summed over that group's 2 donor atoms, 1.27"], "charges_e": ["Si +0.64"], "dipole_D": 1.95, "symmetry_number": 1}, "HF": {"spin": "singlet", "reacting_bonds": ["H–F 0.93 Å, order 0.97"], "dipole_D": 1.9, "symmetry_number": 1}}, "reaction_enthalpy_at_298_K_kJ_mol": {"ωB97M-V": 50.9, "PW6B95-D3(BJ)": 52.8, "PBE0-D3(BJ)": 51.6, "r²SCAN-D4": 51.8, "CCSD(T)": 52.1, "range": "1.9 kJ/mol, 4% of their mean size", "signs": "agree"}, "of_which_zero_point_kJ_mol": -5.9, "reaction_entropy_at_298_K_J_mol_K": 3.9, "ωB97M-V_reaction_free_energy_at_1_bar_kJ_mol": {"100 °C": 49.5, "200 °C": 49.0, "300 °C": 48.3, "400 °C": 47.4}, "paths": [{"whole_spin": "singlet", "tries": 240, "path": "The lowest found. A lower one may exist.", "stages": [{"saddle_between": "the reactants' complex and the products' complex, by descents in DFT", "imaginary_mode_cm-1": "787i", "enthalpy_over_the_free_reactants_at_298_K_kJ_mol": {"ωB97M-V": 110.2, "PW6B95-D3(BJ)": 112.9, "PBE0-D3(BJ)": 108.2, "r²SCAN-D4": 99.2, "CCSD(T)": 125.3, "range": "26.1 kJ/mol, 23% of their mean size", "signs": "agree"}, "of_which_zero_point_kJ_mol": -3.9, "entropy_at_298_K_J_mol_K": -146.8, "parting": ["Si–F 1.90 Å, order 0.62", "H–O 1.20 Å, order 0.48"], "forming": ["Si–O 1.79 Å, order 0.79; summed over that group's 2 donor atoms, 0.86", "H–F 1.18 Å, order 0.45"], "charge_on_the_first_reactants_atoms_e": -0.17, "structure_Å": "F 0.00 0.00 0.00; Si -1.11 -0.83 -0.75; F -2.25 0.29 -0.93; F 0.20 -2.17 -1.12; F -1.92 -1.91 0.06; O -0.90 -0.99 -2.52; H -0.22 -1.91 -2.19; O -2.12 -1.31 -3.19; H -2.54 -0.43 -3.23"}]}], "rates": {"°C": [100, 200, 300, 400], "log10_rate_constant_cm3_per_molecule_and_s": {"ωB97M-V": [-29.4, -26.0, -23.8, -22.2], "PW6B95-D3(BJ)": [-29.7, -26.3, -24.0, -22.4], "PBE0-D3(BJ)": [-29.1, -25.8, -23.6, -22.0], "r²SCAN-D4": [-27.8, -24.8, -22.8, -21.3], "CCSD(T)": [-31.5, -27.7, -25.2, -23.4], "range": [3.7, 2.9, 2.4, 2.1]}, "ωB97M-V_log10_chance_per_collision": [-20.0, -16.7, -14.5, -13.0], "ωB97M-V_limited_at_300_°C_by": "a saddle", "ωB97M-V_tunnelling_factor_at_the_highest_saddle": [1.5, 1.3, 1.2, 1.1]}, "run_times": ["search over shapes, conformers and spins, with the learned potential OrbMol-v2, 4 runs (2 to 7 atoms): 12 to 26 s each on 4 vCPUs (AMD EPYC).", "ωB97X-D3(BJ) relaxations and vibrations, and single points in four functionals, in PySCF, 2 runs (5 to 7 atoms): 58 to 159 s each on 8 vCPUs (AMD EPYC, Intel Xeon).", "ωB97X-D3(BJ) relaxations and vibrations, and single points in four functionals, in PySCF, 2 runs (2 to 4 atoms): 10 to 23 s each on 4 vCPUs (AMD EPYC).", "search for a reaction's path, with the learned potential OrbMol-v2, 2 runs (9 atoms): 157 to 290 s each on 16 vCPUs (AMD EPYC).", "ωB97X-D3(BJ) saddle search and vibrations, and single points in four functionals, in PySCF (9 atoms): 1,016 s on 8 vCPUs (Intel Xeon).", "CCSD(T) in a triple-zeta basis, and MP2 in that and a quadruple-zeta one, in PySCF (9 atoms): 591 s on 16 vCPUs (AMD EPYC).", "CCSD(T) in a triple-zeta basis, and MP2 in that and a quadruple-zeta one, in PySCF, 2 runs (5 to 7 atoms): 86 to 284 s each on 8 vCPUs (AMD EPYC, Intel Xeon).", "CCSD(T) in a triple-zeta basis, and MP2 in that and a quadruple-zeta one, in PySCF, 2 runs (2 to 4 atoms): 4 to 10 s each on 4 vCPUs (AMD EPYC)."]}